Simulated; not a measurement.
{"series": "The size of Ag on a site of Zn in crystals with a gap, at the charge +1", "what_changes": "the host", "about": "These values are gathered from the members' own records, and the series may have further members that aren't given here. A pair of members is compared in the methods that have both. The methods disagree on it if two put it in opposite orders, each by more than any stated margin, and it's otherwise too close to tell if one is within that margin. Signs are counted likewise. A percentage is null where the mean size is within the margin. Agreement between methods doesn't show that they're right.", "quantities": [{"quantity": "the relaxation volume with the Fermi level tied to the conduction band's edge, in Å³", "methods_and_checks": ["Plane-wave PAW DFT, from supercells' stresses, with each method on its own lattice. Against measurements, and as a share of their mean size, HSE06 missed the volumes of 12 dopants in Si, Ge, GaAs and diamond by 20% on average, the pressure shifts of 16 levels in Si, Ge, GaAs and InP by 19%, and the traceless dipoles of 6 defects in Si and diamond by 26%, with every clear sign right. Most of those levels' shifts are largely the band's own. No other host was checked, and so no oxide or nitride."], "members": [{"member": "wurtzite ZnO", "HSE06": 10.7, "DD-r²SCAN": 10.4, "r²SCAN": 8.7, "HSEsol": 9.8}, {"member": "zinc-blende ZnS", "HSE06": 18.2, "DD-r²SCAN": 18.0, "r²SCAN": 16.6}], "agreement": {"margin": 0.7, "all methods": {"on_each_member's_sign": {"agree": 2, "disagree": 0}, "on_each_pair's_order": {"agree": 1, "disagree": 0}}, "DD-r²SCAN against HSE06": {"on_each_member's_sign": {"agree": 2, "disagree": 0}, "on_each_pair's_order": {"agree": 1, "disagree": 0}, "mean_difference": -0.25, "mean_absolute_difference_as_percent_of_the_mean_size": 1.7, "mean_absolute_difference_in_changes_between_members_as_percent_of_their_mean_size": 1.3}, "r²SCAN against HSE06": {"on_each_member's_sign": {"agree": 2, "disagree": 0}, "on_each_pair's_order": {"agree": 1, "disagree": 0}, "mean_difference": -1.8, "mean_absolute_difference_as_percent_of_the_mean_size": 12.5, "mean_absolute_difference_in_changes_between_members_as_percent_of_their_mean_size": 5.3}}}]}